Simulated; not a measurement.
{"formula": "La8Sb3As3", "space_group": "C2", "property": "Bader charges", "method": {"name": "r²SCAN+rVV10, with Bader's analysis of the density", "program": "our DFT code", "known_error": "In our tests on over 100 crystals, our DFT code's and VASP's mean charges of an element differed by 0.01 e in the median, and by about 0.3 e at most, in perchlorates, where our DFT code's match a calculation with all the electrons."}, "notes": ["Sites are numbered by element in the order of the structure's list, and are given only where an element's atoms differ by 0.05 e or more.", "A Bader charge is not an oxidation state: in a salt it's usually smaller, and in an alloy it also counts how the atoms share the space.", "Our own script averages the atoms' charges, and gives any maximum of the density on a bond between two like atoms of a non-metal or metalloid to those atoms.", "Electrons between the atoms, as in an electride, count as an atom's unless the density has a maximum there.", "The values leave out spin–orbit coupling."], "caution": "The crystal's structure or ground state is in some doubt; see the notes after the results.", "values": {"mean_charges_e": {"La": 1.32, "Sb": -1.71, "As": -1.8}, "charges_of_unlike_sites_e": {"La1": 1.29, "La2": 1.35, "La3": 1.27, "La4": 1.36}, "mean_basin_volumes_Å3": {"La": 25.0, "Sb": 40.0, "As": 33.7}}, "structure": {"cell": {"a": 13.325, "b": 9.422, "c": 9.38, "beta": 134.36}, "sites": [["La", "4c", 0.0749, 0, 0.3993], ["La", "4c", 0.0791, 0.6231, 0.271], ["La", "4c", 0.1681, 0.3811, 0.7251], ["La", "4c", 0.187, 0.2344, 0.1276], ["Sb", "2a", 0, 0.9252, 0], ["Sb", "4c", 0.2455, 0.5601, 0.1143], ["As", "2b", 0, 0.694, 0.5], ["As", "4c", 0.1224, 0.3095, 0.3682]], "relaxed_in": "r²SCAN+rVV10", "starting_structure": "a guess, made by putting other elements into another crystal's structure, and relaxing or resizing it with learned potentials"}, "ground_state": {"method": "r²SCAN+rVV10", "program": "our DFT code", "energy_above_hull_meV_per_atom": 42, "magnetic_order": "ferromagnetic", "kind_of_order_is_decided_in_this_method": false}, "notes_on_the_results": {"notes": ["The remaining notes are on the crystal's structure and ground state.", "The magnetic order is undecided, since the lowest states are too close to rank with confidence. DFT often gives a metal weak moments that the real one lacks, so this one's may not be real."]}, "run_times": {"this_property": ["Our DFT code, r²SCAN+rVV10 single point with Bader charges (14 atoms, 6×6×6 k-mesh, spin-polarised): 3.4 min on 16 vCPUs (AMD EPYC)."]}}